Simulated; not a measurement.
{"material": "Fd-3m Gd₂Ti₂O₇(110) on F-43m CdSe(110)", "family": "junctions of semiconductors and insulators", "design": {"substrate": "CdSe F-43m", "film": "Gd2Ti2O7", "fit": 1}, "method": "One abrupt interface between two stoichiometric slabs in vacuum, at 0 K, with the film strained to the substrate. Indices are on the axes of each space group's standard setting. Each crystal was relaxed beforehand in r²SCAN+rVV10 in VASP. The learned potential PET-MAD ranked its faces and endings, and with D3 chose the arrangement, and but for magnetic metals and some other magnets set the film's thinning and inner displacements and each slab's far face, which DFT holds as they are. r²SCAN+rVV10 in our DFT code (PAW, 480 eV, dipole correction) relaxed up to 6 Å on each side of the interface, and the same atoms of each slab alone, for up to three pairs of endings. The values are those of the pair with the highest work of separation less the cost of its two cuts, which is the potential's less what the bare slabs gain in DFT. Band edges are those of the unstrained bulk crystals in HSE06, plus any spin–orbit shift from r²SCAN in VASP, lined up by the atoms' potentials in each slab's middle, and followed to the interface along any field there.", "check_against_measurements": {"summary": "The valence offsets were compared with published measurements on 103 pairs, whatever face was measured, and the conduction offsets on 40, many of them derived from measured gaps. They were 0.91 and 0.93 eV off (root mean square). Half of the valence offsets were within 0.38 eV, but 19 missed by over 1 eV, and the worst by 3.9 eV. Sorted afterwards, those with a face that is said to be made neutral by a partly filled plane, or with a warning of a field, did no better than predicting no change, and those with a gap of over 6 eV were about 1.2 eV off. The work and the dipole are unchecked. About a fifth of the library was added after this comparison: most of its magnets, ordered alloys and semimetals, every crystal of over 24 atoms, and those with Pr, Nd or a noble gas.", "properties": {"valence offset": {"bar": "missed, with a mean error in a change of 0.92 eV, against a bar of 0.35 and 1.76 for predicting no change", "least_change_taken_as_resolved": "0.95 eV"}, "conduction offset": {"bar": "missed, with a mean error in a change of 0.70 eV, against a bar of 0.35 and 1.42 for predicting no change", "least_change_taken_as_resolved": "0.95 eV"}}}, "known_limit": "Where our DFT code holds a lanthanide's 4f shell in the core, it uses pslibrary's PAW files with an added f projector. That projector was set by agreement with VASP, so a repeat in VASP isn't wholly independent. Our DFT code often warns that a k-mesh, which is shifted off Γ, lacks the crystal's symmetry. For 107 bulk crystals with that warning, the HSE06 gaps were within 0.1 eV of VASP's. Its effect on the slabs is untested.", "warnings": ["The 4f electrons of Gd are held in the core, as for a trivalent atom, by pslibrary's PAW files with an added f projector that was set by agreement with VASP.", "Nothing tests how far the two crystals would react in time, or whether this interface could be grown. Other faces, endings or oxygen contents can give very different values."], "caution": "Some of these results are doubtful; see the notes after them.", "substrate": {"formula": "CdSe", "space_group": "F-43m", "lattice_lengths_A": [6.111, 6.111, 6.111], "face": "(110)", "cells_in_the_ending": 1, "outer_planes_before_relaxing": "CdSe, CdSe at 2.2 Å", "on_the_relaxed_bare_face": "each element's outermost atom lies at a depth of 0.0 Å for Se and 0.7 Å for Cd", "hse06_gap_eV": 1.39, "r2scan_rvv10_gap_without_spin_orbit_coupling_eV": 1.01, "spin_orbit_coupling_included": true, "bare_ionisation_energy_eV": 6.18, "bare_electron_affinity_eV": 4.79}, "film": {"formula": "Gd2Ti2O7", "space_group": "Fd-3m", "lattice_lengths_A": [10.132, 10.132, 10.132], "face": "(110)", "cells_in_the_ending": 1, "outer_planes_before_relaxing": "O₂, GdTi at 0.3 Å, O₂ at 0.7 Å, Gd₂Ti₂O₆ at 2.1 Å (the cut goes through a plane of O₄, and leaves it partly filled, with O₂)", "on_the_relaxed_bare_face": "each element's outermost atom lies at a depth of 0.0 Å for O, 0.4 Å for Ti and 0.4 Å for Gd", "note": "The lattice lengths are the unstrained crystal's, and the bare levels the strained film's.", "hse06_gap_eV": 4.49, "r2scan_rvv10_gap_without_spin_orbit_coupling_eV": 3.29, "spin_orbit_coupling_included": true, "bare_ionisation_energy_eV": 7.11, "bare_electron_affinity_eV": 2.61}, "fit": "1 cell of Gd₂Ti₂O₇(110) on 3 of CdSe(110), with [1-10] along [1-1-2], in 79.2 Å² and 198 atoms; the film is strained by +4.5% and +4.5% in the plane and −2.7% along its normal", "values": {"valence_offset_eV": -2.54, "conduction_offset_eV": 0.56, "work_of_separation_J_per_m2": 0.6, "shortest_distance_across_A": 2.27, "interface_dipole_eV": -1.62, "alignment": "straddling (type I), with the lower conduction edge in CdSe and the higher valence edge in CdSe"}, "standard_errors": {"valence_offset_eV": 0.06, "conduction_offset_eV": 0.06, "interface_dipole_eV": 0.06}, "definitions": {"valence_offset_eV": "The film's valence edge less the substrate's.", "conduction_offset_eV": "The film's conduction edge less the substrate's.", "work_of_separation_J_per_m2": "The energy to part the interface into two relaxed slabs, with the film still strained.", "shortest_distance_across_A": "The shortest distance between an atom of the substrate and one of the film.", "interface_dipole_eV": "How far joining raises the film's levels against the substrate's, from where a common vacuum level puts them.", "standard_errors": "Rough allowances for tied endings, a field in a slab, charge in r²SCAN's bands or a semimetal's gap on the k-mesh. They aren't statistical, and leave out the method's own error."}, "search": ["the learned potential PET-MAD, with D3's dispersion, relaxed 32 placings, and has a work of separation of 0.69 J/m² for this one", "CdSe ends, before relaxing and in one cell of its face, in CdSe, CdSe at 2.2 Å", "Gd₂Ti₂O₇ ends, before relaxing and in one cell of its face, in O₂, GdTi at 0.3 Å, O₂ at 0.7 Å, Gd₂Ti₂O₆ at 2.1 Å (the cut goes through a plane of O₄, and leaves it partly filled, with O₂)", "the potential has no spin, and was given Y in place of Gd"], "other_endings": [], "bonding": "shortest distance across 2.27 Å (O–Cd, the film's atom first); contacts within 1.17 times their covalent radii and 0.7 Å of both atoms' shortest: O–Cd 3.8 per nm² at 2.27–2.40 Å, Gd–Se 3.8 per nm² at 2.86–3.27 Å, Ti–Cd 1.3 per nm² at 3.09 Å, Ti–Se 1.3 per nm² at 3.22 Å", "structure": {"cell_A": [[4.321, 6.111, 0.0], [-8.642, 6.111, 0.0], [0.0, 0.0, 57.6]], "symbols": "Cd Se Cd Se Cd Se Cd Se Cd Se Cd Se Cd Se Cd Se Cd Se Cd Se Cd Se Cd Se Cd Se Cd Se Cd Se Cd Se Cd Se Cd Se Cd Se Cd Se Cd Se Cd Se Cd Se Cd Se Cd Se Cd Se Cd Se Cd Se Cd Se Cd Se Cd Se Cd Se Cd Se O O Gd Ti O O Gd Gd Ti Ti O O O O O O O O O O Gd Gd Ti Ti O O O O Gd Gd Ti Ti O O O O O O O O O O Gd Gd Ti Ti O O O O Gd Gd Ti Ti O O O O O O O O O O Gd Gd Ti Ti O O O O Gd Gd Ti Ti O O O O O O O O O O Gd Gd Ti Ti O O O O Gd Gd Ti Ti O O O O O O O O O O Gd Gd Ti Ti O O O O Gd Gd Ti Ti O O O O O O O O Gd Ti O O", "substrate_atoms": 66, "positions_from_the_learned_potential_A": [[-4.32, 6.59, 7.34], [-2.15, 7.8, 6.61], [-2.16, 9.18, 8.83], [-4.32, 10.71, 9.0], [-4.32, 6.15, 11.16], [-2.16, 7.68, 11.07], [-2.16, 9.17, 13.26], [-4.32, 10.69, 13.26], [-4.32, 6.11, 15.42], [-2.16, 7.64, 15.42], [-2.16, 9.17, 17.58], [-4.32, 10.69, 17.58], [-4.32, 6.11, 19.74], [-2.16, 7.64, 19.74], [-2.16, 9.17, 21.91], [-4.32, 10.69, 21.91], [-4.41, 6.19, 24.03], [-2.19, 7.67, 24.08], [-2.01, 9.08, 26.35], [-4.28, 10.47, 26.04], [-4.0, 6.46, 27.92], [-2.04, 7.91, 28.68], [0.0, 0.48, 7.34], [-6.48, 7.8, 6.61], [2.17, 3.07, 8.83], [0.0, 4.6, 9.0], [0.01, 0.04, 11.16], [-6.48, 7.68, 11.07], [2.16, 3.06, 13.26], [-0.0, 4.58, 13.26], [0.0, 0.0, 15.42], [-6.48, 7.64, 15.42], [2.16, 3.06, 17.58], [-0.0, 4.58, 17.58], [-0.0, 0.0, 19.74], [-6.48, 7.64, 19.74], [2.16, 3.06, 21.91], [-0.0, 4.58, 21.91], [-8.55, 6.13, 24.05], [-6.51, 7.77, 24.23], [2.05, 3.18, 26.68], [-0.02, 4.73, 26.08], [-8.43, 6.07, 27.93], [-6.31, 7.44, 28.65], [0.0, 6.59, 7.34], [-2.15, 1.69, 6.61], [-2.16, 3.07, 8.83], [-4.32, 4.6, 9.0], [0.01, 6.15, 11.16], [-2.16, 1.57, 11.07], [-2.16, 3.06, 13.26], [-4.32, 4.58, 13.26], [0.0, 6.11, 15.42], [2.16, 7.64, 15.42], [-2.16, 3.06, 17.58], [-4.32, 4.58, 17.58], [0.0, 6.11, 19.74], [-2.16, 1.53, 19.74], [-2.16, 3.06, 21.91], [-4.32, 4.58, 21.91], [-0.02, 6.22, 23.95], [2.21, 7.6, 23.99], [-2.01, 3.05, 26.1], [-4.21, 4.58, 26.16], [-0.32, 6.0, 28.4], [-1.93, 1.51, 28.19], [-0.08, 9.04, 50.99], [-2.91, 5.49, 50.86], [-3.01, 7.8, 50.54], [-4.59, 4.66, 50.62], [-5.07, 6.9, 50.39], [-2.42, 10.33, 50.41], [-1.53, 4.87, 48.93], [0.58, 8.01, 48.98], [-5.77, 7.62, 48.81], [-3.42, 10.77, 48.92], [-1.65, 7.22, 48.99], [-1.69, 2.68, 48.94], [-7.38, 6.58, 48.88], [-4.11, 8.87, 48.94], [-4.23, 4.35, 48.9], [0.73, 5.53, 49.14], [-4.93, 6.84, 47.4], [1.85, 2.85, 47.84], [3.51, 5.28, 48.07], [-2.42, 10.32, 47.47], [-0.41, 1.47, 47.67], [-2.59, 7.91, 47.16], [-4.58, 4.71, 47.09], [1.61, 4.99, 47.63], [-0.17, 8.92, 46.92], [1.59, 6.84, 47.02], [-0.24, 4.54, 46.96], [-2.82, 5.24, 46.95], [-3.49, 10.98, 45.4], [-5.97, 8.27, 45.62], [0.9, 7.96, 45.49], [-1.35, 4.94, 45.52], [0.66, 1.02, 45.64], [-3.76, 8.76, 45.47], [-1.26, 6.86, 45.52], [-1.91, 2.85, 45.49], [2.32, 4.4, 45.61], [-5.47, 5.15, 45.52], [1.54, 6.83, 44.13], [-0.17, 8.95, 44.16], [-2.8, 5.28, 44.13], [-0.25, 4.34, 44.14], [-2.6, 7.85, 43.82], [-0.37, 1.8, 43.8], [1.87, 4.79, 43.79], [-4.65, 4.85, 43.86], [1.96, 2.84, 43.5], [-4.93, 6.82, 43.52], [-2.39, 10.48, 43.48], [3.69, 5.26, 43.51], [-1.43, 4.83, 42.07], [0.66, 7.93, 42.09], [-5.65, 7.93, 42.04], [-3.52, 11.04, 42.07], [-1.44, 7.1, 42.08], [-1.53, 2.57, 42.07], [-7.65, 6.82, 42.07], [-4.01, 8.85, 42.08], [-4.1, 4.35, 42.08], [1.06, 5.25, 42.08], [-4.94, 6.83, 40.65], [1.99, 2.84, 40.67], [3.68, 5.28, 40.65], [-2.41, 10.45, 40.65], [-0.44, 1.74, 40.33], [-2.53, 7.91, 40.32], [-4.61, 4.79, 40.3], [1.83, 4.85, 40.37], [-0.2, 8.95, 40.01], [1.55, 6.82, 40.04], [-0.23, 4.37, 40.0], [-2.8, 5.26, 40.02], [-3.59, 10.94, 38.59], [-5.83, 7.93, 38.61], [0.83, 7.93, 38.55], [-1.36, 4.93, 38.58], [-7.93, 7.1, 38.59], [-3.69, 8.68, 38.59], [-1.17, 6.82, 38.59], [-1.85, 2.74, 38.6], [2.38, 4.35, 38.59], [-5.43, 5.25, 38.6], [1.54, 6.83, 37.16], [-0.17, 8.95, 37.19], [-2.8, 5.28, 37.16], [-0.25, 4.34, 37.17], [-2.6, 7.85, 36.84], [-0.37, 1.8, 36.83], [1.87, 4.79, 36.82], [-4.65, 4.85, 36.89], [1.96, 2.84, 36.52], [-4.93, 6.82, 36.55], [-2.39, 10.48, 36.51], [3.69, 5.26, 36.54], [-1.23, 4.9, 35.19], [0.59, 8.29, 35.18], [-5.62, 7.95, 35.18], [-3.53, 11.01, 35.17], [-1.42, 7.17, 35.1], [-1.52, 2.67, 35.13], [-7.77, 6.78, 35.09], [-4.04, 8.92, 35.17], [-4.23, 4.42, 35.09], [1.11, 5.0, 35.09], [-5.07, 6.81, 33.78], [-6.61, 8.95, 33.76], [3.53, 5.26, 33.35], [-2.42, 10.47, 33.72], [-0.65, 1.47, 33.39], [-2.48, 8.07, 33.23], [-4.81, 4.93, 33.19], [1.72, 4.59, 33.37], [-0.23, 9.09, 32.96], [1.44, 6.93, 33.42], [-0.26, 4.5, 33.05], [-2.97, 5.43, 32.87], [-3.5, 10.99, 31.67], [-5.81, 7.81, 31.85], [0.84, 7.77, 31.95], [-1.45, 5.22, 31.82], [0.62, 1.16, 31.65], [-3.87, 8.82, 31.81], [-1.08, 6.99, 31.84], [-1.89, 2.62, 31.74], [1.79, 3.8, 31.41], [-5.63, 5.48, 31.62], [1.24, 6.45, 30.71], [-1.24, 4.68, 30.13], [-0.2, 2.72, 30.15], [2.12, 5.0, 30.05], [1.12, 4.18, 28.82], [-4.72, 11.13, 29.84]], "relaxed_positions_A": [[-4.32, 6.59, 7.34], [-2.15, 7.8, 6.61], [-2.16, 9.18, 8.83], [-4.32, 10.71, 9.0], [-4.32, 6.15, 11.16], [-2.16, 7.68, 11.07], [-2.16, 9.17, 13.26], [-4.32, 10.69, 13.26], [-4.32, 6.11, 15.42], [-2.16, 7.64, 15.42], [-2.16, 9.17, 17.58], [-4.32, 10.69, 17.58], [-4.32, 6.11, 19.74], [-2.16, 7.64, 19.74], [-2.16, 9.17, 21.91], [-4.32, 10.69, 21.91], [-4.43, 6.19, 24.01], [-2.19, 7.65, 24.07], [-2.05, 9.05, 26.33], [-4.3, 10.44, 26.02], [-4.01, 6.42, 27.93], [-2.06, 7.91, 28.68], [0.0, 0.48, 7.34], [-6.48, 7.8, 6.61], [2.17, 3.07, 8.83], [0.0, 4.6, 9.0], [0.01, 0.04, 11.16], [-6.48, 7.68, 11.07], [2.16, 3.06, 13.26], [0.0, 4.58, 13.26], [0.0, 0.0, 15.42], [-6.48, 7.64, 15.42], [2.16, 3.06, 17.58], [0.0, 4.58, 17.58], [0.0, 0.0, 19.74], [-6.48, 7.64, 19.74], [2.16, 3.06, 21.91], [0.0, 4.58, 21.91], [-8.56, 6.13, 24.03], [-6.52, 7.77, 24.24], [2.03, 3.16, 26.69], [-0.04, 4.7, 26.1], [-8.4, 6.05, 27.87], [-6.31, 7.43, 28.69], [0.0, 6.59, 7.34], [-2.15, 1.69, 6.61], [-2.16, 3.07, 8.83], [-4.32, 4.6, 9.0], [0.01, 6.15, 11.16], [-2.16, 1.57, 11.07], [-2.16, 3.06, 13.26], [-4.32, 4.58, 13.26], [0.0, 6.11, 15.42], [2.16, 7.64, 15.42], [-2.16, 3.06, 17.58], [-4.32, 4.58, 17.58], [0.0, 6.11, 19.74], [-2.16, 1.53, 19.74], [-2.16, 3.06, 21.91], [-4.32, 4.58, 21.91], [-0.02, 6.19, 23.96], [2.19, 7.59, 23.97], [-2.08, 3.08, 26.03], [-4.27, 4.58, 26.16], [-0.3, 6.02, 28.41], [-1.95, 1.46, 28.09], [-0.09, 9.07, 51.08], [-2.91, 5.53, 50.95], [-3.02, 7.83, 50.63], [-4.59, 4.69, 50.71], [-5.07, 6.93, 50.48], [-2.43, 10.37, 50.5], [-1.53, 4.9, 49.02], [0.57, 8.05, 49.06], [-5.77, 7.65, 48.9], [-3.42, 10.8, 49.01], [-1.65, 7.26, 49.07], [-1.69, 2.72, 49.03], [-7.38, 6.61, 48.97], [-4.12, 8.9, 49.03], [-4.23, 4.38, 48.99], [0.73, 5.56, 49.23], [-4.93, 6.87, 47.49], [1.85, 2.89, 47.93], [3.51, 5.32, 48.15], [-2.42, 10.35, 47.56], [-0.42, 1.5, 47.76], [-2.6, 7.94, 47.25], [-4.59, 4.74, 47.18], [1.61, 5.02, 47.72], [-0.18, 8.95, 47.01], [1.58, 6.88, 47.1], [-0.24, 4.57, 47.05], [-2.82, 5.27, 47.04], [-3.5, 11.02, 45.49], [-5.97, 8.3, 45.71], [0.89, 8.0, 45.58], [-1.35, 4.98, 45.61], [0.65, 1.05, 45.73], [-3.76, 8.79, 45.56], [-1.26, 6.9, 45.61], [-1.92, 2.88, 45.57], [2.32, 4.43, 45.7], [-5.47, 5.18, 45.61], [1.54, 6.86, 44.22], [-0.18, 8.98, 44.25], [-2.81, 5.32, 44.22], [-0.25, 4.37, 44.23], [-2.61, 7.88, 43.9], [-0.37, 1.83, 43.89], [1.86, 4.83, 43.88], [-4.65, 4.88, 43.95], [1.96, 2.87, 43.58], [-4.93, 6.86, 43.61], [-2.39, 10.52, 43.57], [3.68, 5.29, 43.6], [-1.43, 4.86, 42.16], [0.65, 7.96, 42.18], [-5.66, 7.97, 42.13], [-3.53, 11.08, 42.16], [-1.45, 7.13, 42.17], [-1.53, 2.6, 42.16], [-7.65, 6.85, 42.16], [-4.01, 8.88, 42.17], [-4.11, 4.38, 42.16], [1.05, 5.28, 42.17], [-4.94, 6.86, 40.74], [1.99, 2.87, 40.76], [3.67, 5.32, 40.74], [-2.41, 10.48, 40.74], [-0.45, 1.77, 40.42], [-2.53, 7.94, 40.41], [-4.62, 4.83, 40.39], [1.83, 4.88, 40.46], [-0.2, 8.98, 40.1], [1.55, 6.86, 40.12], [-0.23, 4.41, 40.09], [-2.8, 5.29, 40.11], [-3.59, 10.97, 38.67], [-5.83, 7.96, 38.69], [0.83, 7.97, 38.64], [-1.37, 4.97, 38.67], [-7.93, 7.13, 38.68], [-3.69, 8.71, 38.68], [-1.17, 6.85, 38.68], [-1.85, 2.77, 38.69], [2.38, 4.38, 38.68], [-5.43, 5.28, 38.69], [1.54, 6.86, 37.25], [-0.18, 8.98, 37.28], [-2.81, 5.32, 37.25], [-0.25, 4.37, 37.25], [-2.61, 7.88, 36.93], [-0.37, 1.83, 36.92], [1.86, 4.83, 36.91], [-4.65, 4.88, 36.97], [1.96, 2.87, 36.61], [-4.93, 6.86, 36.64], [-2.39, 10.52, 36.6], [3.68, 5.29, 36.62], [-1.24, 4.92, 35.23], [0.58, 8.3, 35.22], [-5.63, 7.96, 35.25], [-3.53, 11.04, 35.23], [-1.42, 7.19, 35.18], [-1.53, 2.69, 35.2], [-7.7, 6.81, 35.18], [-4.07, 8.96, 35.25], [-4.24, 4.45, 35.18], [1.12, 5.06, 35.17], [-5.0, 6.86, 33.84], [-6.61, 8.97, 33.84], [3.6, 5.29, 33.51], [-2.4, 10.5, 33.8], [-0.61, 1.55, 33.44], [-2.5, 8.06, 33.3], [-4.81, 4.94, 33.27], [1.77, 4.63, 33.45], [-0.22, 9.1, 33.04], [1.48, 6.91, 33.42], [-0.22, 4.47, 33.1], [-2.93, 5.4, 32.99], [-3.51, 11.03, 31.69], [-5.8, 7.85, 31.88], [0.83, 7.78, 31.98], [-1.44, 5.18, 31.89], [0.61, 1.22, 31.65], [-3.84, 8.85, 31.82], [-1.05, 6.96, 31.94], [-1.92, 2.67, 31.79], [1.96, 3.97, 31.55], [-5.6, 5.49, 31.7], [1.21, 6.53, 30.67], [-1.24, 4.71, 30.18], [-0.3, 2.68, 30.08], [2.12, 5.06, 30.08], [1.11, 4.16, 28.92], [-4.73, 11.24, 29.84]], "largest_force_eV_per_A": 0.048}, "notes_on_the_results": {"warnings": ["The slab of Gd₂Ti₂O₇ carries a field, by which its levels are put 0.37 eV lower at the interface than in its middle. The values are less sure for that.", "In the slab of Gd₂Ti₂O₇, the elements' potentials have shifted from the bulk's by amounts that differ by 0.38 eV, and their mean places its edges.", "Gd₂Ti₂O₇'s bare levels, and so the dipole, are those of its partly filled plane, and may be far from a real surface's. So may the line-up, where the crystals hardly bond.", "The joined cell has rearranged, moving an atom of O in Gd₂Ti₂O₇ by 1.7 Å, and another search could end elsewhere."]}, "run_times": ["structure search with the learned potential PET-MAD and D3 (198 atoms): 681 s on 16 vCPUs (AMD EPYC).", "r²SCAN+rVV10 potentials and edges of a bulk crystal in our DFT code (2 atoms): 6 s on 16 vCPUs (Intel Xeon).", "HSE06 band edges of a bulk crystal in our DFT code (2 atoms): 11 s on 16 vCPUs (Intel Xeon).", "r²SCAN+rVV10 potentials and edges of a bulk crystal in our DFT code (22 atoms): 9 s on 16 vCPUs (AMD EPYC).", "HSE06 band edges of a bulk crystal in our DFT code (22 atoms): 91 s on 60 vCPUs (AMD EPYC).", "r²SCAN+rVV10 relaxation of a slab in our DFT code, 3 runs (132 to 198 atoms): 709 to 4,315 s each on 16 vCPUs (AMD EPYC, Intel Xeon).", "r²SCAN+rVV10 single point of a slab in our DFT code, 2 runs (132 to 198 atoms): 365 to 3,314 s each on 16 vCPUs (AMD EPYC, Intel Xeon).", "r²SCAN+rVV10 relaxation of a slab in our DFT code (66 atoms): 38 s on 16 vCPUs (AMD EPYC).", "r²SCAN+rVV10 single point of a slab in our DFT code (66 atoms): 62 s on 16 vCPUs (AMD EPYC)."]}